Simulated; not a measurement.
{"film": "amorphous In–Ga–Zn oxide (In:Ga:Zn = 1:1:2)", "defect": "one F in place of an O", "series": "F atoms in place of O in amorphous In–Ga–Zn oxide (In:Ga:Zn = 1:1:2), from site to site", "method": "Plane-wave PAW DFT in our DFT code, at the one k-point (¼, ¼, ¼) and at the film's own fixed lattice. r²SCAN found the structures, with the middle of a smooth cutoff at 330 eV in the searches and then at 540 eV. HSE06, DD-PBE0 and HISS are single points at those structures, at 510 eV. DD-PBE0 has 1/ε∞ = 0.28 of exact exchange, by the film's calculated ε∞, and HISS is a double range-separated hybrid. An even number of electrons was relaxed without spin, and then tested for a lower magnetic state in r²SCAN, but not in the hybrids. \"HSE06, relaxed\" is no single point, but has each structure converged again in HSE06. At each charge DFT relaxed starting structures about the site. Where a first round of those gave a form of the wanted sort, with an even number of electrons, a learned potential proposed more. The lowest form of that sort was taken, which needn't be the lowest in the cell. Where hops were searched, it then settled, step by step, into any lower minimum that it reaches with its charge kept, either over less than 0.2 eV or, if that minimum is no hop away, by a way no higher than its lowest hop. The film wasn't annealed about it. At +1 it's the ion F⁻ at the chosen O's site, or within 2.5 Å of it. At −1, r²SCAN searched for a form that traps two further electrons on metals, of which one lies within 4.2 Å of that site or of the ion. Where there is none, or the level (+1/−1) lies over the conduction edge, it's a shallow donor as far as this search shows, and any such trap is at most metastable. Its starts had the ion at or beside its site, so that form and level are for an ion that has had no time to diffuse away. Parting into a neutral vacancy and a distant ion is often lower, and is estimated apart, where both were calculated. That adds the vacancy's formation energy to that of the added ion that is its cell's lowest in r²SCAN, with no interaction or barrier. Charge 0 wasn't searched, since all three traps of one electron that we tested gave it to the band in a larger cell. A hop moves the defect by over 1.5 Å, or changes which anions are bonded to each other. It keeps its charge all the way, and in r²SCAN has a barrier back of at least 0.15 eV. Ways on which the charge leaves for a band weren't aimed at, and don't count. A move of under 2.5 Å counts only if the ion both loses a metal and gains one. Changing places with an O was hardly searched. A hop may only cross the void that it's in, and leaving that can take several times as much, so the lowest doesn't show how mobile it is. Its hops were aimed at places between the film's atoms. Most leave its own site vacant, though an O may move in. Those by way of a second vacancy, which may be far lower, weren't searched. A hop's barrier is r²SCAN's highest saddle over the start, with no zero-point energy or correction for images. Where it has several, those within 0.1 eV of that one were tested too, and some lower ones, as where its prefactor is large. Its rate adds the waiting time over any of them that lengthens the wait by a quarter or more in some method. An untested one may still be the slowest. A rate is along that one way, and counts no time in any minimum but the start. A hop's end may fall further. A single hop may be undone, so these aren't the activation energies of diffusion. Climbing-image nudged elastic bands (NEBs) ran towards the likeliest neighbouring minima. A saddle was sought at each hump, and any that converged was relaxed down both sides, until saddles, or NEBs with no hump, joined the two ends, or a few rounds had run. The lowest hops found are given, with each sort of end in turn. Rates are from harmonic transition-state theory with quantum modes and no thermal expansion, times Skodje and Truhlar's tunnelling factor for a parabolic barrier. A prefactor is one saddle's rate divided by exp(−barrier/kT), so it includes the zero-point energy, which the barrier leaves out. Every method's rate has r²SCAN's prefactor, in which any other mode within 15 cm⁻¹ of zero counts as 15. The modes are the whole cell's, at the lower cutoff. Structures and charges are r²SCAN's. A way that was still unjoined after a few rounds of NEBs was dropped, unless those put it under every joined hop, in which case more were run. In, Ga and Zn count as bonded to O, F or N within 2.65, 2.35 and 2.5 Å, and to Cl within 0.35 more. Two anions are bonded within 2.1 Å, or 2.3 with Cl. A metal's count of O leaves out an added O₂. Its bond to O is broken or made if it passes that length by 0.15 Å on both sides.", "film's_making": "The film is modelled by 8 cubic, periodic and stoichiometric cells of 162 atoms, with no surface and no hydrogen of their own. A learned potential cooled each from a melt, at 30 K/ps from 1,900 to 700 K, at no pressure. Most compositions were cooled more slowly, but those like this one then tend to crystallise. r²SCAN relaxed the cells to zero pressure, though a cube keeps a shear stress of about 1 GPa, and aged them: it put a vacancy (neutral, and +2) or a proton at each O, or a hydride beside each metal atom, relaxed, undid that and relaxed again, and kept any form that was over 0.04 eV lower with no O–O or metal–metal bond. A wider search can still find lower ones. A sputtered or ALD film isn't made so, and its structure may differ.", "known_errors": "At 14 sites of seven such defects in two compositions, r²SCAN's search was repeated with about twice the starts and paths. Two, of F and Cl in an O's place, found lower starts and hadn't ended. Of the others' 14 lowest barriers, eight stayed within 0.05 eV, and six fell, by 3 to 23%, so a lower hop is often missed. Converged again in cells four times as large, in r²SCAN at the lower cutoff, 13 barriers moved by 0.06 eV (root mean square; 4% of their mean), and one of them by about 20%. Another, which moves 26 atoms, didn't converge there. At the same structures, 94 r²SCAN barriers, none of them O₂'s, differed in VASP by 0.05 eV (root mean square; 4% of their mean), and the oxide ion's by 9%. Against the RPA at the same structures, 131 barriers of F, Cl, N₂ and the oxide ion differed by 8% in r²SCAN, 4% in HSE06, 5% in DD-PBE0 and 14% in HISS (root mean squares, over their mean of 1.3 eV). These defects' prefactors weren't tested, and nor was the harmonic approximation.", "lab_check": "We know of no measured barrier or rate that is surely this defect's, so these values are unchecked.", "cell": {"atoms": "In18 Ga18 Zn36 O90", "side_Å": 12.79, "film's_density_g/cm³": 5.67}, "site": "cell 2, site 115 (InGaZn2), an O that was chosen at random, apart from its cell's others", "charges": [{"charge": "+1", "start": {"it_is": "a fluoride ion", "its_anions": [{"atom": "F", "its_metals_(and_how_many_O_each_has)": "Zn at 2.01 Å (3 O), Zn at 2.02 Å (3 O), In at 2.24 Å (5 O)", "Bader_charge_e": -0.79}]}, "search": "18 relaxations at neighbouring places, 8 NEBs and 8 saddles, some of which may be the same", "hops": [{"hop": "F moves to another place", "its_move_Å": 2.66, "its_metals": {"kept": "In", "lost": "Zn2", "gained": "InZn"}, "from_its_site_at_the_start_and_the_end_Å": [0.3, 2.5], "an_O_ends_within_1_Å_of_where_it_was": false, "saddles_on_the_way": 1, "film's_change": {"furthest_move": "F by 2.66 Å", "move_over_0.5_Å": "1 F, 1 O and 1 Zn", "bonds_broken": "1 Zn–O", "bonds_made": "1 Ga–O and 2 Zn–O"}, "saddle": {"its_unstable_mode_moves_most": "F", "its_anions": [{"atom": "F", "its_metals_(and_how_many_O_each_has)": "In at 2.05 Å (5 O)", "Bader_charge_e": -0.8}], "atoms_within_3.5_Å_of_the_moving_F_xyz": "F 0.00 0.00 0.00; In 0.63 -0.34 1.93; O -0.07 1.13 -2.13; Zn -1.90 0.26 -1.68; O -1.23 -1.57 1.91; Zn 0.32 2.60 -0.97; O 2.27 -1.37 1.11; O -0.84 1.02 2.71; In -0.35 -2.39 -1.85; Ga 1.46 0.23 -2.69; O 1.56 -1.52 -2.28; O -1.35 2.96 -0.10; O -3.30 0.21 -0.39", "imaginary_wavenumber_cm⁻¹": 115}, "end": {"it_is": "a fluoride ion", "its_anions": [{"atom": "F", "its_metals_(and_how_many_O_each_has)": "In at 2.22 Å (5 O), Zn at 2.26 Å (4 O), In at 2.28 Å (5 O)", "Bader_charge_e": -0.8}]}, "end_over_the_start_eV": {"r²SCAN": 1.48, "HSE06": 1.61, "DD-PBE0": 1.65, "HISS": 1.79, "HSE06, relaxed": 1.61}, "barrier_eV": {"r²SCAN": 1.71, "HSE06": 1.77, "DD-PBE0": 1.8, "HISS": 1.9, "HSE06, relaxed": 1.77}, "barrier's_range_across_methods": {"eV": 0.19, "percent_of_their_mean": 11}, "zero-point_change_eV": -0.01, "rates": {"100 °C": {"prefactor_THz": 33.0, "log10_of_the_rate_per_second": {"r²SCAN": -9.5, "HSE06": -10.4, "DD-PBE0": -10.8, "HISS": -12.2, "HSE06, relaxed": -10.4}, "range_in_decades": 2.6}, "250 °C": {"prefactor_THz": 34.0, "log10_of_the_rate_per_second": {"r²SCAN": -2.9, "HSE06": -3.5, "DD-PBE0": -3.8, "HISS": -4.8, "HSE06, relaxed": -3.6}, "range_in_decades": 1.9}, "400 °C": {"prefactor_THz": 34.0, "log10_of_the_rate_per_second": {"r²SCAN": 0.8, "HSE06": 0.3, "DD-PBE0": 0.1, "HISS": -0.7, "HSE06, relaxed": 0.3}, "range_in_decades": 1.5}}}], "barriers_of_the_other_hops_that_were_found,_in_r²SCAN_at_the_lower_cutoff_eV": [1.96, 2.67]}], "note_on_the_runs": "A run of rough relaxations has up to four, with the time of all and the steps of the longest.", "run_times": ["rough r²SCAN relaxations of a search, in our DFT code, 5 runs (162 atoms): 270 to 1,013 s each on 4 vCPUs (AMD EPYC, AMD EPYC 9755, Intel Xeon).", "rough r²SCAN bands, with their saddles and descents, in our DFT code, 8 runs (162 atoms): 300 to 2,739 s each on 4 vCPUs (AMD EPYC, AMD EPYC 9755, Intel Xeon).", "r²SCAN saddle search and single point, in our DFT code (162 atoms): 276 s on 8 vCPUs (AMD EPYC 9755).", "single points in HSE06, DD-PBE0, HISS, with the search for lower states, in our DFT code, 2 runs (162 atoms): 41 to 48 s each on one H100.", "HSE06 saddle search and single point, in our DFT code (162 atoms): 31 s on one H100.", "r²SCAN relaxation and single point, in our DFT code (162 atoms): 220 s on 8 vCPUs (AMD EPYC 9755).", "HSE06 relaxation and single point, in our DFT code (162 atoms): 27 s on one H100.", "the whole cell's rough r²SCAN force constants, by finite differences, in our DFT code, 2 runs (162 atoms): 222 s each on one H100."]}